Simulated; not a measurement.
{"reaction": "CuI + AlCl3 → CuCl + AlCl2I", "what": "Exchange of ligands in the gas: I on Cu changes places with Cl on the Al of AlCl3.", "about": "One reaction of two uncharged molecules in the gas. The first is a precursor for atomic layer or chemical vapour deposition, a fragment of one or the product of its earlier exchanges, and the other a co-reactant, etchant, by-product or radical that it may meet. Such reactions run where doses overlap, and are only analogues of those on a surface. The reaction was listed by rule, so the same pair may react faster in another way, and its molecules may never have been made. Each is taken as a monomer, though some, such as BH3 and many of Al's, dimerise. Formulas show which atoms are joined, and no multiple bonds.", "method": {"program": "PySCF 2.15.1, in Gaussian basis sets with density fitting. Elements beyond Kr have scalar-relativistic core potentials, and lighter ones no relativity.", "search": "The learned potential OrbMol-v2 searched each molecule's shapes, conformers and spins. It sought the path from random guesses with the bonds half made, and by drawing the free molecules together, and followed each saddle down on both sides. Isomers of one complex are taken to interconvert freely.", "structures": "The lowest few forms of each molecule and the lowest path's saddles were relaxed in ωB97X-D3(BJ), in def2-TZVP with def2-SVP on C and H. So were that path's intermediates, and the reactants' complex and the deepest one where the potential binds them by over 34 kJ/mol, in one whole spin. That functional also gave the harmonic vibrations (by finite differences), the dipoles, the Mayer bond orders and the Hirshfeld charges, whose free atoms are spherical, spin-restricted Hartree–Fock ones.", "energies": "Single points on those structures in def2-TZVPD, with no counterpoise correction. ωB97M-V is the main method, and each molecule has the spin that is lowest in it. Open shells are unrestricted, and so is a singlet saddle, pair's complex or molecule with a partly filled d shell, where ωB97X-D3(BJ) finds that lower. Those states were tested for stability only in that functional, from which the others start. The d⁰ molecules of Cr, Ru and Os were tested too, unless a doubt says otherwise, but are taken as open shells only where all four functionals prefer that by 8 kJ/mol or more, since exact exchange favours it. Other singlet molecules are restricted and untested. r²SCAN has no exact exchange, and usually puts barriers too low. Spin–orbit coupling is left out, but for the levels of free O, OH and halogen atoms, which are from separate first-order PBE0 runs in our DFT code.", "CCSD(T)": "On restricted Hartree–Fock orbitals with a frozen core, in def2-TZVPP, plus MP2's change on going to def2-QZVPP. It isn't extrapolated to a complete basis. Transition metals' outer s and p shells, and the d shells of Ga to Br and In to I, are correlated in these valence bases with no counterpoise correction, which overbinds their saddles and complexes (by up to 26 kJ/mol, or 39%, in a few tests in MP2).", "thermal_terms": "Ideal gases at 1 bar, of rigid rotors with unscaled harmonic vibrations, each in one conformer. The entropy of modes under about 100 cm⁻¹ is damped by Grimme's formula. All the methods share these terms.", "rates": "Transition-state theory from the free reactants over each saddle, with Eckart's tunnelling. That is in series with their meeting, as hard spheres 5 Å across, and with the products' parting, by detailed balance with such a meeting (or for a single product, with its falling apart at kT/h). They're forward rates, in the limit of high pressure, with any complex in a steady state. An error of 10 kJ/mol changes one eightfold at 300 °C. The shared entropies' error can be tenfold too, and isn't in the spread."}, "known_errors": ["Against measurements on small molecules, ωB97M-V missed three of our five marks. Its reaction enthalpies are off by 7 kJ/mol on average (8%) in 27 cases with no transition metal, which passed, and by 20 (24%) in 14 with one, which missed. Its 16 rates of abstraction are off threefold on average, which passed. Its 12 other rates are off twentyfold, and their changes between like cases by 106%, which missed. The worst are its only two of transition metals: Ti(NMe2)4 with NH3 is ten million times too slow, for no known reason, and Fe(CO)4 with H2, which changes spin, 20,000 times too fast. Its 20 activation energies are off by 7 kJ/mol (42%), which missed. In that order CCSD(T), which lacks that Ti case, is off by 6%, 16%, elevenfold, eightfold and 21%. Four more cases have no calculated rate. Nearly all the rates are of silanes and germanes, and none is of Mo, W, Ru, Rh or Ir, nor of an exchange between centres, a silylation, an addition to an oxo or a transfer of O.", "In 47 random cases with a rate, most of them small, a separate search from other random starts gave one over ten times higher in 1 (2%), by 300,000 times, and over ten times lower in 2.", "DFT refines only the potential's lowest saddle for a stage, unless that fails. "], "molecules": {"CuI": {"spin": "singlet", "reacting_bonds": ["Cu–I 2.37 Å, order 1.04"], "charges_e": ["Cu +0.36"], "dipole_D": 5.15, "symmetry_number": 1}, "AlCl3": {"spin": "singlet", "reacting_bonds": ["Al–Cl 2.07 Å, order 1.27"], "charges_e": ["Al +0.54"], "dipole_D": 0.0, "symmetry_number": 6}, "CuCl": {"spin": "singlet", "reacting_bonds": ["Cu–Cl 2.08 Å, order 0.94"], "charges_e": ["Cu +0.42"], "dipole_D": 5.57, "symmetry_number": 1}, "AlCl2I": {"spin": "singlet", "reacting_bonds": ["Al–I 2.42 Å, order 1.29"], "charges_e": ["Al +0.47"], "dipole_D": 0.6, "symmetry_number": 2}}, "reaction_enthalpy_at_298_K_kJ_mol": {"ωB97M-V": 54.5, "PW6B95-D3(BJ)": 55.8, "PBE0-D3(BJ)": 53.7, "r²SCAN-D4": 55.1, "CCSD(T)": 53.1, "range": "2.7 kJ/mol, 5% of their mean size", "signs": "agree"}, "of_which_zero_point_kJ_mol": -0.8, "reaction_entropy_at_298_K_J_mol_K": 9.6, "ωB97M-V_reaction_free_energy_at_1_bar_kJ_mol": {"100 °C": 51.1, "200 °C": 50.3, "300 °C": 49.5, "400 °C": 48.8}, "paths": [{"whole_spin": "singlet", "tries": 64, "path": "The lowest found. A lower one may exist.", "stages": [{"no_barrier": "On the potential the free reactants can fall together into an intermediate with both the old and the new bonds with no barrier. ωB97X-D3(BJ) single points at 24 places on that approach, from +0 to -195 kJ/mol over those molecules in their lowest spins, show none over 4 kJ/mol, though one between two of them wouldn't show, and that functional and basis tend to bind more than ωB97M-V does."}, {"no_barrier": "On the potential the free products can fall together into an intermediate with both the old and the new bonds with no barrier. ωB97X-D3(BJ) single points at 25 places on that approach, from +0 to -251 kJ/mol over those molecules in their lowest spins, show none over 4 kJ/mol, though one between two of them wouldn't show, and that functional and basis tend to bind more than ωB97M-V does."}], "lowest_complexes_found": [{"what": "an intermediate with both the old and the new bonds", "enthalpy_over_the_free_reactants_at_298_K_kJ_mol": {"ωB97M-V": -147.2, "PW6B95-D3(BJ)": -151.9, "PBE0-D3(BJ)": -154.5, "r²SCAN-D4": -158.4, "range": "11.2 kJ/mol, 7% of their mean size", "signs": "agree"}, "entropy_at_298_K_J_mol_K": -143.5, "parting": ["Cu–I 2.45 Å, order 0.75", "Al–Cl 2.25 Å, order 0.73"], "forming": ["Cu–Cl 2.23 Å, order 0.57", "Al–I 2.64 Å, order 0.68"], "charge_on_the_first_reactants_atoms_e": 0.28}]}], "rates": {"no_saddle": "The methods enter only by the reaction's free energy, so their agreement says nothing of the rate's error.", "°C": [100, 200, 300, 400], "log10_rate_constant_cm3_per_molecule_and_s": {"ωB97M-V": [-16.7, -15.1, -14.0, -13.2], "PW6B95-D3(BJ)": [-16.9, -15.2, -14.1, -13.3], "PBE0-D3(BJ)": [-16.6, -15.0, -13.9, -13.2], "r²SCAN-D4": [-16.8, -15.1, -14.0, -13.3], "CCSD(T)": [-16.5, -14.9, -13.9, -13.1], "range": [0.4, 0.3, 0.2, 0.2]}, "ωB97M-V_log10_chance_per_collision": [-7.1, -5.5, -4.5, -3.8], "ωB97M-V_limited_at_300_°C_by": "the products' parting, so this is only a ceiling, and the need to line up can make the real rate far lower"}, "doubts": ["Some of these results are doubtful; see the notes after them."], "notes_on_the_results": {"doubts": ["At 100 °C and 1 bar a complex's free energy in ωB97M-V is 93 kJ/mol under both the free reactants' and the products'. So once collisions have cooled it the pair can be held there, and the products may come far more slowly than this rate, which counts only free reactants."]}, "run_times": ["search over shapes, conformers and spins, with the learned potential OrbMol-v2, 4 runs (2 to 4 atoms): 8 to 15 s each on 4 vCPUs (AMD EPYC).", "ωB97X-D3(BJ) relaxations and vibrations, and single points in four functionals, in PySCF, 2 runs (2 atoms): 22 to 67 s each on 16 vCPUs (AMD EPYC).", "ωB97X-D3(BJ) relaxations and vibrations, and single points in four functionals, in PySCF (4 atoms): 68 s on 4 vCPUs (AMD EPYC).", "ωB97X-D3(BJ) relaxations and vibrations, and single points in four functionals, in PySCF (4 atoms): 58 s on 8 vCPUs (AMD EPYC).", "search for a reaction's path, with the learned potential OrbMol-v2 (6 atoms): 103 s on 16 vCPUs (AMD EPYC).", "ωB97X-D3(BJ) single points along a path, in PySCF, 2 runs (6 atoms): 461 to 574 s each on 8 vCPUs (Intel Xeon).", "ωB97X-D3(BJ) relaxation of a complex, its vibrations, and single points in four functionals, in PySCF (6 atoms): 479 s on 8 vCPUs (AMD EPYC).", "CCSD(T) in a triple-zeta basis, and MP2 in that and a quadruple-zeta one, in PySCF, 3 runs (2 to 4 atoms): 59 to 81 s each on 4 vCPUs (AMD EPYC).", "CCSD(T) in a triple-zeta basis, and MP2 in that and a quadruple-zeta one, in PySCF (4 atoms): 86 s on 8 vCPUs (Intel Xeon)."]}